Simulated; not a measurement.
{"formula": "YNiIn6", "space_group": "P4/mmm", "property": "Bader charges", "method": {"name": "r²SCAN, with Bader's analysis of the density", "program": "our DFT code", "known_error": "In our tests on over 100 crystals, our DFT code's and VASP's mean charges of an element differed by 0.01 e in the median, and by about 0.3 e at most, in perchlorates, where our DFT code's match a calculation with all the electrons."}, "notes": ["Sites are numbered by element in the order of the structure's list, and are given only where an element's atoms differ by 0.05 e or more.", "A Bader charge is not an oxidation state: in a salt it's usually smaller, and in an alloy it also counts how the atoms share the space.", "Our own script averages the atoms' charges, and gives any maximum of the density on a bond between two like atoms of a non-metal or metalloid to those atoms.", "Electrons between the atoms, as in an electride, count as an atom's unless the density has a maximum there."], "values": {"mean_charges_e": {"Y": 1.58, "Ni": -0.54, "In": -0.17}, "charges_of_unlike_sites_e": {"In1": -0.79, "In2": 0.14}, "mean_basin_volumes_Å3": {"Y": 20.4, "Ni": 15.9, "In": 25.5}}, "structure": {"cell": {"a": 4.402, "c": 9.758}, "sites": [["Y", "1a", 0, 0, 0], ["Ni", "1b", 0, 0, 0.5], ["In", "2h", 0.5, 0.5, 0.1403], ["In", "4i", 0, 0.5, 0.3435]], "relaxed_in": "r²SCAN", "starting_structure": "a guess, made by putting other elements into a known structure and scaling its cell"}, "ground_state": {"method": "r²SCAN", "program": "our DFT code", "energy_above_hull_meV_per_atom": 134, "magnetic_order": "none"}, "run_times": {"this_property": ["Our DFT code, r²SCAN single point with Bader charges (8 atoms, 486 k-points): 26 s on 4 vCPUs (AMD EPYC)."]}}